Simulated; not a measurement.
{"formula": "Ba2YBiO6", "space_group": "C2/m", "property": "effective masses", "method": {"name": "r²SCAN without spin–orbit coupling or phonons, as the bare bands' conductivity masses, averaged over each edge's carriers at 300 K", "program": "The DFT code and BoltzTraP2 26.3.1", "known_error": "In our tests against HSE06 with spin–orbit coupling, r²SCAN's mean masses were 8% off for the electrons of 12 semiconductors and 13% off for the holes of nine, which were mostly too light."}, "notes": ["A carrier's mass is the harmonic mean over directions.", "The distance to the next band is the least at one k-point, among the states within 0.1 eV of the edge.", "Spin–orbit coupling on its heavy atoms can change the masses markedly.", "Coordinates of k are in the reciprocal axes of the conventional cell.", "The remaining notes are on the crystal's structure and ground state.", "The gap in r²SCAN is typically 20 to 30% too narrow, by our tests."], "structure": {"cell": {"a": 10.509, "b": 6.069, "c": 6.102, "beta": 125.39}, "sites": [["Ba", "4i", 0.2494, 0, 0.7468], ["Y", "2a", 0, 0, 0], ["Bi", "2d", 0, 0.5, 0.5], ["O", "4i", 0.2578, 0, 0.2054], ["O", "8j", 0.0277, 0.2566, 0.286]], "relaxed_in": "r²SCAN", "starting_structure": "a guess, made by putting other elements into another crystal's structure, and relaxing or resizing it with learned potentials"}, "values": {"electron_mass_mₑ": 0.53, "electron_masses_by_direction_mₑ": {"along b": 0.52, "at 5° from c": 0.53, "at 5° from the normal to the bc plane": 0.55}, "electron_density_of_states_mass_mₑ": 0.54, "effective_density_of_conduction_states_at_300_K_per_cm3": 1e+19, "conduction_bottom_at": "zone-boundary point k = (1, 0, 0)", "distance_to_the_next_conduction_band_eV": 4.03, "hole_mass_mₑ": 2.7, "hole_masses_by_direction_mₑ": {"along c": 2.5, "along b": 2.6, "normal to the bc plane": 3.2}, "hole_density_of_states_mass_mₑ": 9.6, "effective_density_of_valence_states_at_300_K_per_cm3": 7.5e+20, "valence_top_at": "zone-boundary point k = (0.5, 0.5, −0.5)", "distance_to_the_next_valence_band_eV": 0.04}, "ground_state": {"method": "r²SCAN", "program": "dft", "energy_above_hull_meV_per_atom": 0, "magnetic_order": "none"}, "notes_on_the_results": {"notes": ["The valence band comes within 0.02 eV of its top at the zone-boundary point k = (1, 0, 0) too."]}, "run_times": {"this_property": ["r²SCAN single point with band energies, 2 runs (10 atoms, 4×4×4 k-mesh): 7 s (bands at 1 k-point) and 17 s (bands at 100 k-points) on 4 vCPUs (AMD EPYC).", "r²SCAN single point with band energies, 4 runs (10 atoms, 4×4×4 k-mesh): from 8 s (bands at 266 k-points) to 12 s (bands at 320 k-points) on 16 vCPUs (AMD EPYC), summing to 40 s.", "BoltzTraP2, band interpolation and Boltzmann transport (10 atoms, 7 bands, 611 irreducible k-points): 8 s on 4 vCPUs (AMD EPYC).", "Together these used 13 vCPU-minutes."]}}